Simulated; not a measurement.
{"formula": "CmSbBr6", "space_group": "C2", "property": "magnetic ground state among collinear orders", "method": {"name": "r²SCAN+rVV10", "program": "dft", "known_error": "On compounds of Ce, Yb and the actinides in our tests, it told rightly whether a magnet has a net moment or is an antiferromagnet in 29 of 41, and gave moments to 30 of 43 that have no magnetic order."}, "notes": ["The moments are spins alone, and a site's is that within a sphere whose radius is about 0.4 of its atom's shortest bond.", "The values with spin–orbit coupling rest on a further run, with no atom moved and the spins started along c. All the others leave it out.", "Nearly all the compounds of Cm from which the hull is built are copies of like elements' compounds, so a missing competing phase is likelier than usual.", "The gap of a halide in r²SCAN+rVV10 is typically 25 to 35% too narrow, by our tests.", "With spin–orbit coupling a gap in r²SCAN+rVV10 is usually too narrow, so it needn't be nearer the real one than the gap without."], "caution": "Some of these results are doubtful; see the notes after them.", "values": {"magnetic_order": "ferromagnetic", "kind_of_order_is_decided_in_this_method": false, "net_moment_μB_per_formula_unit": 7.0, "magnetisation_T": 0.29, "site_moments_μB": {"Cm": 6.74}, "with_spin_orbit": {"sizes_of_spin_moments_μB": {"Cm": 6.58}, "net_spin_moment_μB_per_formula_unit": 6.84}, "without_it_on_the_same_k_points": {"sizes_of_spin_moments_μB": {"Cm": 6.74}, "net_spin_moment_μB_per_formula_unit": 7.0}, "list_of_orders": [{"order": "spins opposed in all of the Cm–Cm pairs at 6.75 Å and 2/3 at 7.14 Å", "energy_meV_per_magnetic_atom": -0.1}, {"order": "spins opposed in none of the Cm–Cm pairs at 6.75 Å and 2/3 at 7.14 Å", "energy_meV_per_magnetic_atom": -0.1}, {"order": "spins opposed in all of the Cm–Cm pairs at 6.75 Å and none at 7.14 Å", "energy_meV_per_magnetic_atom": 0.0}, {"order": "parallel spins", "energy_meV_per_magnetic_atom": 0}]}, "structure": {"cell": {"a": 7.145, "b": 12.349, "c": 6.753, "beta": 110.49}, "sites": [["Cm", "2a", 0, 0, 0], ["Sb", "2a", 0, 0.3328, 0], ["Br", "4c", 0.2375, 0.169, 0.2575], ["Br", "4c", 0.2419, 0.3361, 0.7496], ["Br", "4c", 0.2495, 0.9938, 0.7479]], "relaxed_in": "r²SCAN+rVV10", "starting_structure": "a guess, made by putting other elements into another crystal's structure, with its cell estimated from like compounds, by learned potentials and a fit to DFT's volumes"}, "ground_state": {"method": "r²SCAN+rVV10", "program": "dft", "energy_above_hull_meV_per_atom": 36}, "notes_on_the_results": {"notes": ["By their coarse meshes of k-points, the list's energies can be several meV off.", "The lowest orders that were compared lie within 1 meV per magnetic atom of each other, so in this method the crystal would order only below about 10 K, if at all, unless other pairs of spins couple more strongly.", "The magnetic order is undecided, since the lowest states are too close to rank with confidence. One of them has opposed spins and no net moment, and the values are for another.", "No state is clearly lower than this one, of those found from six collinear starts. The list's distances and energies, per Cm, are from rougher runs with fewer k-points, on the structure relaxed from parallel spins. With the full k-points, and relaxed only where that promised a gain, the best other state lies 0.1 meV per Cm lower. That is so slight that parallel spins are shown by convention. In the rougher runs, an opposed order at −0.1 meV per Cm has a gap in r²SCAN+rVV10 that is 0.05 eV wider than parallel spins'."]}}